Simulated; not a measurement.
{"material": "Fm-3m Pt(111) on Fm-3m KBr(100)", "family": "metals on semiconductors and insulators", "design": {"substrate": "KBr", "film": "Pt", "fit": 1}, "method": "One abrupt interface between two stoichiometric slabs in vacuum, at 0 K, with the film strained to the substrate. Each crystal was relaxed beforehand in r²SCAN+rVV10 in VASP. The learned potential PET-MAD ranked its faces and endings, and with D3 chose the arrangement, and but for a ferromagnet set the film's thinning and inner displacements and each slab's far face, which DFT holds as they are. r²SCAN+rVV10 in our DFT code (PAW, 480 eV, dipole correction) relaxed up to 6 Å on each side of the interface, and the same atoms of each slab alone, for up to three pairs of endings. The values are those of the pair with the highest work of separation less what its two cuts cost in the potential. Band edges are those of the unstrained bulk crystals in HSE06, plus any spin–orbit shift from r²SCAN in VASP, lined up by the atoms' potentials in each slab's middle, and followed to the interface along any field there.", "check_against_measurements": {"summary": "The barriers were compared with published measurements on 249 pairs, whatever face was measured and with a pair's two barriers related by its measured gap, and were 0.45 eV off for electrons and 0.53 for holes (root mean square), with the largest misses on wide gaps. Their differences between two substrates under one metal beat predicting none, though for electrons only narrowly without the gaps of over 5 eV, but those between two metals on one substrate didn't: they were 0.44 eV off against 0.38, though 70% of those measured at 0.2 eV or more had the right sign. The works were compared with those of 62 pairs, mostly from liquid drops on ceramics or glass and then raised by 28% (the median by which the solid metals' calculated surface energies exceed their liquids' measured surface tensions), and were 0.76 J/m² too high on average, most of all on nitrides, SiC and diamond, and their differences were worse than predicting none (1.04 against 0.54 J/m²). The dipole is unchecked. Where two metals' barriers were calculated to differ by 0.65 eV or more, the measured difference was typically a third of that, so a ranking of metals is the calculation's, and may not hold in real contacts. The 25 electron barriers that were calculated at 0.6 eV or less, with 1.5 eV or more for holes, were 0.5 eV too low on average. About a fifth of the library was added after this comparison: most of its magnets, ordered alloys and semimetals, every crystal of over 24 atoms, and those with Pr, Nd or a noble gas. Eleven electron barriers with those metals, seven of them Cr's, were then 0.77 eV off, or 0.43 without Cr on BN, which was 2.2 eV too low. Three more were stopped unfinished.", "properties": {"electron barrier": {"bar": "missed, with an error in a change of substrate of 0.63 eV, against a bar of 0.40 and 1.31 for predicting no change", "least_change_taken_as_resolved": "0.65 eV"}, "hole barrier": {"bar": "missed, with an error in a change of substrate of 0.80 eV, against a bar of 0.40 and 1.71 for predicting no change", "least_change_taken_as_resolved": "0.8 eV"}}, "failed": {"a barrier's change between two metals on one substrate": "an error of 0.44 eV, against a bar of 0.40 and 0.38 for predicting no change", "work of separation": "an error in a change of 1.04 J/m², against a bar of 0.45 and 0.54 for predicting no change"}}, "known_limit": "Against measurements of liquid metals on crystals with a gap, this method's works of separation did worse than predicting no change. They are those of ideal, clean faces, and can be many times the measured ones, above all on diamond, SiC and nitrides. Our DFT code often warns that a k-mesh, which is shifted off Γ, lacks the crystal's symmetry. For 107 bulk crystals with that warning, the HSE06 gaps were within 0.1 eV of VASP's. Its effect on the slabs is untested.", "warnings": ["Nothing tests whether the two crystals would react, or whether this interface could be grown. Other faces, endings or oxygen contents can give very different values."], "caution": "Some of these results are doubtful; see the notes after them.", "substrate": {"formula": "KBr", "space_group": "Fm-3m", "lattice_lengths_A": [6.545, 6.545, 6.545], "face": "(100)", "cells_in_the_ending": 1, "outer_planes_before_relaxing": "KBr, KBr at 3.3 Å", "hse06_gap_eV": 5.52, "spin_orbit_coupling_included": true, "bare_ionisation_energy_eV": 6.5, "bare_electron_affinity_eV": 0.98}, "film": {"formula": "Pt", "space_group": "Fm-3m", "lattice_lengths_A": [3.935, 3.935, 3.935], "face": "(111)", "cells_in_the_ending": 1, "outer_planes_before_relaxing": "Pt, Pt at 2.3 Å", "bare_work_function_eV": 5.72}, "fit": "10 cells of Pt(111) on 3 of KBr(100), with [1-21] along [011], in 64.3 Å² and 96 atoms; the film is strained by −0.2% and −4.0% in the plane and +2.9% along its normal", "values": {"electron_barrier_eV": 2.73, "hole_barrier_eV": 2.78, "work_of_separation_J_per_m2": 0.59, "shortest_distance_across_A": 2.79, "interface_dipole_eV": 2.01}, "standard_errors": {}, "definitions": {"electron_barrier_eV": "The substrate's conduction edge less the Fermi level.", "hole_barrier_eV": "The Fermi level less the substrate's valence edge.", "work_of_separation_J_per_m2": "The energy to part the interface into two relaxed slabs, with the film still strained.", "shortest_distance_across_A": "The shortest distance between an atom of the substrate and one of the film.", "interface_dipole_eV": "How far joining raises the film's levels against the substrate's, from where a common vacuum level puts them."}, "search": ["the learned potential PET-MAD, with D3's dispersion, relaxed 32 placings, and has a work of separation of 0.61 J/m² for this one", "KBr ends, before relaxing and in one cell of its face, in KBr, KBr at 3.3 Å"], "other_endings": [], "bonding": "shortest distance across 2.79 Å (Pt–Br, the film's atom first); contacts within 1.17 times their covalent radii and 0.7 Å of both atoms' shortest: Pt–Br 3.1 per nm² at 2.79–2.84 Å, Pt–K 12.4 per nm² at 3.14–3.82 Å", "structure": {"cell_A": [[4.628, 0.0, 0.0], [0.0, 13.885, 0.0], [0.0, 0.0, 44.8]], "symbols": "K Br K Br K Br K Br K Br K Br K Br K Br K Br K Br K Br K Br K Br K Br K Br K Br K Br K Br Pt Pt Pt Pt Pt Pt Pt Pt Pt Pt Pt Pt Pt Pt Pt Pt Pt Pt Pt Pt Pt Pt Pt Pt Pt Pt Pt Pt Pt Pt Pt Pt Pt Pt Pt Pt Pt Pt Pt Pt Pt Pt Pt Pt Pt Pt Pt Pt Pt Pt Pt Pt Pt Pt Pt Pt Pt Pt Pt Pt", "substrate_atoms": 36, "positions_from_the_learned_potential_A": [[2.32, 2.31, 6.84], [4.63, 4.63, 6.82], [0.01, 0.01, 10.09], [2.31, 2.31, 10.1], [2.31, 2.31, 13.37], [4.63, -0.0, 13.37], [0.0, 0.0, 16.64], [2.31, 2.31, 16.64], [2.31, 2.33, 19.96], [4.62, 4.61, 19.89], [4.6, 0.0, 23.23], [2.3, 2.4, 23.35], [2.32, 6.94, 6.84], [4.63, 9.25, 6.82], [0.01, 4.64, 10.09], [2.31, 6.94, 10.1], [2.31, 6.94, 13.37], [4.63, 4.63, 13.37], [-0.0, 4.63, 16.64], [2.31, 6.94, 16.64], [2.31, 6.94, 19.87], [4.62, 9.27, 19.88], [4.6, 4.75, 23.15], [2.29, 6.98, 23.05], [2.32, 11.57, 6.84], [4.63, 13.88, 6.82], [0.01, 9.26, 10.09], [2.31, 11.57, 10.1], [2.31, 11.57, 13.37], [-0.0, 9.26, 13.37], [-0.0, 9.26, 16.64], [2.31, 11.57, 16.64], [2.31, 11.55, 19.95], [4.62, 0.01, 19.95], [4.59, 9.21, 23.14], [2.27, 11.51, 23.29], [2.15, 5.29, 37.98], [2.93, 3.9, 35.62], [1.39, 6.68, 33.3], [2.42, 5.76, 30.94], [3.51, 4.98, 28.6], [2.27, 5.53, 26.2], [2.15, 8.07, 37.98], [2.93, 6.67, 35.62], [1.39, 9.45, 33.3], [2.42, 8.54, 30.94], [3.52, 7.75, 28.6], [2.26, 8.28, 26.19], [4.46, 6.68, 37.98], [0.61, 5.29, 35.62], [3.7, 8.07, 33.3], [0.1, 7.15, 30.94], [1.19, 6.36, 28.6], [4.58, 6.9, 26.2], [2.15, 10.84, 37.98], [2.93, 9.45, 35.62], [1.39, 12.23, 33.3], [2.42, 11.32, 30.93], [3.49, 10.54, 28.56], [2.28, 11.09, 26.12], [4.46, 9.45, 37.98], [0.61, 8.06, 35.62], [3.7, 10.84, 33.3], [0.1, 9.93, 30.92], [1.2, 9.13, 28.59], [4.59, 9.67, 26.23], [2.15, 13.62, 37.98], [2.93, 12.23, 35.62], [1.39, 1.12, 33.3], [2.42, 0.21, 30.95], [3.52, 13.3, 28.61], [2.26, 13.84, 26.22], [4.46, 12.23, 37.98], [0.61, 10.84, 35.62], [3.7, 13.62, 33.3], [0.11, 12.71, 30.94], [1.2, 11.9, 28.58], [4.58, 12.46, 26.22], [2.15, 2.51, 37.98], [2.93, 1.12, 35.62], [1.39, 3.9, 33.3], [2.42, 2.99, 30.93], [3.51, 2.2, 28.57], [2.26, 2.73, 26.1], [4.46, 1.12, 37.98], [0.61, 13.62, 35.62], [3.7, 2.51, 33.3], [0.1, 1.6, 30.94], [1.19, 0.8, 28.61], [4.59, 1.34, 26.23], [4.46, 3.9, 37.98], [0.61, 2.51, 35.62], [3.7, 5.29, 33.3], [0.11, 4.37, 30.92], [1.22, 3.57, 28.55], [4.57, 4.14, 26.23]], "relaxed_positions_A": [[2.32, 2.31, 6.84], [4.63, 4.63, 6.82], [0.01, 0.01, 10.09], [2.31, 2.31, 10.1], [2.31, 2.31, 13.37], [4.63, 0.0, 13.37], [0.0, 0.0, 16.64], [2.31, 2.31, 16.64], [2.3, 2.33, 19.95], [4.62, 4.61, 19.89], [4.6, -0.0, 23.23], [2.28, 2.41, 23.34], [2.32, 6.94, 6.84], [4.63, 9.25, 6.82], [0.01, 4.64, 10.09], [2.31, 6.94, 10.1], [2.31, 6.94, 13.37], [4.63, 4.63, 13.37], [0.0, 4.63, 16.64], [2.31, 6.94, 16.64], [2.31, 6.95, 19.86], [4.62, 9.28, 19.88], [4.6, 4.75, 23.15], [2.29, 6.97, 23.04], [2.32, 11.57, 6.84], [4.63, 13.88, 6.82], [0.01, 9.26, 10.09], [2.31, 11.57, 10.1], [2.31, 11.57, 13.37], [0.0, 9.26, 13.37], [0.0, 9.26, 16.64], [2.31, 11.57, 16.64], [2.3, 11.56, 19.94], [4.62, 0.01, 19.97], [4.6, 9.19, 23.14], [2.28, 11.49, 23.3], [2.16, 5.32, 37.96], [2.94, 3.93, 35.6], [1.4, 6.71, 33.28], [2.42, 5.75, 30.93], [3.51, 4.98, 28.59], [2.27, 5.54, 26.19], [2.16, 8.1, 37.96], [2.94, 6.71, 35.6], [1.4, 9.48, 33.28], [2.41, 8.53, 30.93], [3.51, 7.76, 28.59], [2.26, 8.3, 26.19], [4.48, 6.71, 37.96], [0.63, 5.32, 35.6], [3.72, 8.1, 33.28], [0.1, 7.14, 30.93], [1.2, 6.35, 28.59], [4.58, 6.92, 26.21], [2.16, 10.87, 37.96], [2.94, 9.48, 35.6], [1.4, 12.26, 33.28], [2.41, 11.3, 30.92], [3.5, 10.54, 28.56], [2.27, 11.1, 26.12], [4.48, 9.48, 37.96], [0.63, 8.09, 35.6], [3.72, 10.87, 33.28], [0.09, 9.92, 30.91], [1.21, 9.13, 28.59], [4.58, 9.69, 26.25], [2.16, 13.65, 37.96], [2.94, 12.26, 35.6], [1.4, 1.15, 33.28], [2.41, 0.2, 30.93], [3.52, 13.31, 28.6], [2.26, 13.86, 26.22], [4.48, 12.26, 37.96], [0.63, 10.87, 35.6], [3.72, 13.65, 33.28], [0.1, 12.69, 30.93], [1.21, 11.9, 28.57], [4.57, 12.46, 26.24], [2.16, 2.54, 37.96], [2.94, 1.15, 35.6], [1.4, 3.93, 33.28], [2.41, 2.97, 30.92], [3.51, 2.21, 28.56], [2.26, 2.75, 26.11], [4.48, 1.15, 37.96], [0.63, 13.65, 35.6], [3.72, 2.54, 33.28], [0.09, 1.59, 30.92], [1.2, 0.8, 28.6], [4.59, 1.36, 26.24], [4.48, 3.93, 37.96], [0.63, 2.54, 35.6], [3.72, 5.32, 33.28], [0.1, 4.36, 30.91], [1.22, 3.57, 28.55], [4.57, 4.14, 26.25]], "largest_force_eV_per_A": 0.024}, "notes_on_the_results": {"warnings": ["The interface has rearranged, moving an atom of Pt in Pt by 1.8 Å. The work includes that, and another search could end elsewhere."]}, "run_times": ["structure search with the learned potential PET-MAD and D3 (96 atoms): 142 s on 16 vCPUs (AMD EPYC).", "r²SCAN+rVV10 potentials and edges of a bulk crystal in our DFT code (2 atoms): 4 s on 16 vCPUs (AMD EPYC).", "HSE06 band edges of a bulk crystal in our DFT code (2 atoms): 13 s on 16 vCPUs (Intel Xeon).", "r²SCAN+rVV10 relaxation of a slab in our DFT code, 3 runs (36 to 96 atoms): 26 to 141 s each on 16 vCPUs (AMD EPYC, Intel Xeon).", "r²SCAN+rVV10 single point of a slab in our DFT code, 3 runs (36 to 96 atoms): 24 to 143 s each on 16 vCPUs (AMD EPYC)."]}